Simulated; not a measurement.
{"series": "Adsorption of fluorinating gases on Ge(100)-(2×1), with one H on each dimer atom", "what_changes": "the gas", "about": "These values are gathered from the members' own records, and the series may have further members that aren't given here. A pair of members is compared in the methods that have both. The methods disagree on it if two put it in opposite orders, each by more than any stated margin, and it's otherwise too close to tell if one is within that margin. Signs are counted likewise. A percentage is null where the mean size is within the margin. Agreement between methods doesn't show that they're right.", "quantities": [{"quantity": "adsorption energy, in eV", "methods_and_checks": ["Plane-wave PAW DFT, with one adsorbate in a periodic slab's cell. A learned potential proposed the poses, r²SCAN+rVV10 relaxed the best, and the other functionals took its lowest structure, which they relaxed again on metals and left as it was elsewhere, so another form may be lower in them. Each value is for the lowest structure found in which the adsorbate stays whole, counted from the clean slab and the free adsorbate, and is negative for binding. A member that reacted in every start, or in effect in its lowest structure, is missing. Reactions weren't searched for and no barrier was calculated, so a member with no remark on a lower product may be only metastable too. Members can also differ in their cell, as each one's coverage shows, and unlike surfaces in their slab's thickness and in how fully they're ended."], "members": [{"member": "HF", "note": "0.8 per nm²; no bond to the surface; its class is unchecked against measurements", "r²SCAN+rVV10": -0.24, "rev-vdW-DF2": -0.19, "RPBE-D3": -0.17, "HSE06-D3": -0.2, "ωB97M-V": -0.22}, {"member": "NF3", "note": "0.8 per nm²; no bond to the surface; the search also met a lower product of a reaction, at -2.13 eV in r²SCAN+rVV10; its class is unchecked against measurements", "r²SCAN+rVV10": -0.19, "rev-vdW-DF2": -0.13, "RPBE-D3": -0.08, "HSE06-D3": -0.12, "ωB97M-V": -0.19}, {"member": "ClF3", "note": "0.8 per nm²; Cl partly bonded to the surface's H at 1.69 Å; the search also met a lower product of a reaction, at -5.25 eV in r²SCAN+rVV10; its class is unchecked against measurements", "r²SCAN+rVV10": -0.55, "rev-vdW-DF2": -0.67, "RPBE-D3": -0.58, "HSE06-D3": -0.25, "ωB97M-V": 0.12}, {"member": "XeF2", "note": "0.8 per nm²; no bond to the surface; the search also met a lower product of a reaction, at -5.25 eV in r²SCAN+rVV10; its class is unchecked against measurements", "r²SCAN+rVV10": -0.28, "rev-vdW-DF2": -0.18, "RPBE-D3": -0.14, "HSE06-D3": -0.27, "ωB97M-V": -0.32}], "agreement": {"margin": 0.05, "all methods": {"on_each_member's_sign": {"agree": 3, "disagree": 1}, "on_each_pair's_order": {"agree": 0, "disagree": 3, "too_close_to_tell": 3}}, "rev-vdW-DF2 against r²SCAN+rVV10": {"on_each_member's_sign": {"agree": 4, "disagree": 0}, "on_each_pair's_order": {"agree": 3, "disagree": 0, "too_close_to_tell": 3}, "mean_difference": 0.0225, "mean_absolute_difference_as_percent_of_the_mean_size": 26.2, "mean_absolute_difference_in_changes_between_members_as_percent_of_their_mean_size": 59.8}, "RPBE-D3 against r²SCAN+rVV10": {"on_each_member's_sign": {"agree": 4, "disagree": 0}, "on_each_pair's_order": {"agree": 4, "disagree": 0, "too_close_to_tell": 2}, "mean_difference": 0.0725, "mean_absolute_difference_as_percent_of_the_mean_size": 27.8, "mean_absolute_difference_in_changes_between_members_as_percent_of_their_mean_size": 49.1}, "HSE06-D3 against r²SCAN+rVV10": {"on_each_member's_sign": {"agree": 4, "disagree": 0}, "on_each_pair's_order": {"agree": 2, "disagree": 0, "too_close_to_tell": 4}, "mean_difference": 0.105, "mean_absolute_difference_as_percent_of_the_mean_size": 33.3, "mean_absolute_difference_in_changes_between_members_as_percent_of_their_mean_size": 80.4}, "ωB97M-V against r²SCAN+rVV10": {"on_each_member's_sign": {"agree": 3, "disagree": 1}, "on_each_pair's_order": {"agree": 1, "disagree": 3, "too_close_to_tell": 2}, "mean_difference": 0.163, "mean_absolute_difference_as_percent_of_the_mean_size": 57.9, "mean_absolute_difference_in_changes_between_members_as_percent_of_their_mean_size": 192.0}}}]}